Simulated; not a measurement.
{"formula": "CoSc6Te5", "space_group": "C2/m", "property": "Bader charges", "method": {"name": "r²SCAN+rVV10, with Bader's analysis of the density", "program": "our DFT code", "known_error": "In our tests on over 100 crystals, our DFT code's and VASP's mean charges of an element differed by 0.01 e in the median, and by about 0.3 e at most, in perchlorates, where our DFT code's match a calculation with all the electrons."}, "notes": ["A Bader charge is not an oxidation state: in a salt it's usually smaller, and in an alloy it also counts how the atoms share the space.", "Our own script averages the atoms' charges, and gives any maximum of the density on a bond between two like atoms of a non-metal or metalloid to those atoms.", "Electrons between the atoms, as in an electride, count as an atom's unless the density has a maximum there.", "The values leave out spin–orbit coupling.", "The remaining notes are on the crystal's structure and ground state.", "r²SCAN+rVV10 can give a metal moments that are too large, or that the real one lacks, and can choose the wrong order."], "caution": "The crystal's structure or ground state is in some doubt; see the notes after the results.", "values": {"mean_charges_e": {"Co": -2.57, "Sc": 1.53, "Te": -1.32}, "mean_basin_volumes_Å3": {"Co": 28.9, "Sc": 12.4, "Te": 38.4}}, "structure": {"cell": {"a": 7.139, "b": 12.402, "c": 7.092, "beta": 109.94}, "sites": [["Co", "2a", 0, 0, 0], ["Sc", "4i", 0.2069, 0, 0.774], ["Sc", "8j", 0.2067, 0.1401, 0.211], ["Te", "2d", 0, 0.5, 0.5], ["Te", "4g", 0, 0.3356, 0], ["Te", "4h", 0, 0.1782, 0.5]], "relaxed_in": "r²SCAN+rVV10", "starting_structure": "a guess, made by putting other elements into another crystal's structure, and relaxing or resizing it with learned potentials"}, "ground_state": {"method": "r²SCAN+rVV10", "program": "our DFT code", "energy_above_hull_meV_per_atom": 6, "magnetic_order": "antiferromagnetic"}, "notes_on_the_results": {"notes": ["The remaining notes are on the crystal's structure and ground state.", "The ground state's bands, in r²SCAN+rVV10, touch or overlap only slightly, and that functional can close a real gap."]}, "run_times": {"this_property": ["Our DFT code, r²SCAN+rVV10 single point with Bader charges (24 atoms, 144 k-points, spin-polarised): 2.3 min on 16 vCPUs (AMD EPYC)."]}}